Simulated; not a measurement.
{"property": "nucleation of a metal on a surface: a small cluster, flat against heaped", "metal": "Ru", "atoms": 3, "substrate": "α-cristobalite SiO₂(101) with 4.9 Si–CH₃ per nm²", "series": ["Ru clusters on α-cristobalite SiO₂(101) with 4.9 Si–CH₃ per nm², by the number of atoms", "Clusters of 3 atoms on α-cristobalite SiO₂(101) with 4.9 Si–CH₃ per nm², by the metal", "Clusters of 3 Ru atoms, by the substrate"], "slab": "The slab was cut from the bulk crystal, with two sheets of tetrahedra. Its lowest layers are held at the bulk's places, and their cut bonds are capped with H. Its top was annealed with the learned potential PET-MAD-S 1.6, and r²SCAN+rVV10 then chose among several forms. Its cell has 128 atoms.", "method": "Plane-wave PAW DFT, with a dipole correction, a 2×2 k-mesh and 0.03 eV of Gaussian smearing, from which the energies are extrapolated to none. r²SCAN+rVV10 (cutoff 570 eV) chose the structures. PBEsol (510 eV) and rev-vdW-DF2 (510 eV) relaxed those again wherever they give a value, with no wider search. All are on r²SCAN+rVV10's lattice. In the DFT code each final energy had a search for lower electronic states with collinear spins, which doesn't try every magnetic order. There is no spin–orbit, zero-point or thermal term, and no vibrations were calculated. The free atom is in each method's lowest state, which needn't be the real atom's.", "search": "The learned potentials PET-MAD-S v1.6.0 and PET-OMat-S v1.0.0 (with D3) and a third one relaxed 370 random, grown and altered starts, and any that split or came within 4.3 Å of its periodic image was dropped. r²SCAN+rVV10 at 450 eV on a 1×1 k-mesh shifted off Γ began to relax 20 of their low structures, and went on with 9, of which 3 had the full settings. A potential also chose some of the relaxations' steps, but every structure here ends on DFT's own forces (at most 0.06 eV/Å, or 0.08 in the other relaxed methods).", "definitions": "A cluster is heaped if an atom sits on top of others, or stands over 1.2 Å above one and clearly further from the slab, so an upright one counts. Any other is called flat, and can be tilted, puckered or even three-dimensional. Either may be a saddle. One under which a bond of the slab has parted counts apart, as reacted. Reactions, alloying and defects weren't searched for. But for their difference, the energies are of the lower of flat and heaped, and a positive binding is a gain.", "known_errors": "This method missed our own marks against measurements. In r²SCAN+rVV10, dimers' binding on metals had a median error of 47% (0.09 eV; always guessing the measured median gives 34%), too strong in 6 of 14, with the right sign in 10 of 11 changes over 0.1 eV. Lone atoms' binding, nearly all on metals, had a median error of 26% (0.53 eV; always guessing the measured median gives 15%), too strong in 21 of 26, with the right sign in 48 of 62 changes over 0.1 eV. Whether the flat cluster of six is the lower gave the observed wetting in 50 of 59 pairs, and wrongly said 'wets' in 9 and 'does not wet' in 0, while guessing that metals alone are wetted gets 50. No nitride, silica or passivated face was among these. A search of twice the effort from another seed, on 25 random pairs of this sort, ended over 0.1 eV lower for 8 of 129 structures and as much higher for 1 (by at most 1.2 eV, or 11% of that one's binding against free atoms). It found 6 forms that the first hadn't, and missed 3. With a denser mesh (and a metal one layer thicker) or a wider sheet, the binding per atom of 12 clusters of four against free atoms moved by at most 0.09 eV (2%). Heaped less flat moved by at most 0.11 eV (10% of its mean size), but for one case whose new search missed the lowest heap, by 2.0 eV.", "doubts": ["Some of these results are doubtful; see the notes after them."], "note": "Its flat form's atoms differ in height by 0.9 Å, so that form isn't a level layer.", "energies_eV": {"heaped less flat, for the whole cluster (positive if flat is lower)": {"r²SCAN+rVV10": -1.39, "PBEsol": -1.05, "rev-vdW-DF2": -0.83}, "binding per atom, against lone adatoms": {"r²SCAN+rVV10": 1.79, "PBEsol": 1.76, "rev-vdW-DF2": 2.03}, "binding of the last atom, against a lone adatom": {"r²SCAN+rVV10": 3.39, "PBEsol": 3.41, "rev-vdW-DF2": 3.51}, "energy per atom over the bulk metal": {"r²SCAN+rVV10": 4.08, "PBEsol": 4.43, "rev-vdW-DF2": 4.22}, "binding per atom, against free atoms": {"r²SCAN+rVV10": 2.59, "PBEsol": 3.34, "rev-vdW-DF2": 2.94}}, "agreement_on_the_sign": {"heaped less flat, for the whole cluster (positive if flat is lower)": "all 3 methods agree", "binding per atom, against lone adatoms": "all 3 methods agree"}, "reacted_over_the_lowest_intact_in_r²SCAN+rVV10_eV": -0.55, "structures_in_r²SCAN+rVV10": {"surface_cell_ang": [[12.86, 0.0], [-2.05, 12.69]], "flat": {"shape": "planar", "raised_atoms": 0, "distances_between_neighbours_ang": [2.18, 2.19], "each_atom's_nearest_in_the_slab_ang": ["O 2.51, H 2.55, H 2.80", "H 2.87, H 3.09, H 3.11", "O 2.33, H 2.57"], "heights_over_the_clean_slab's_highest_atom_but_H_ang": [0.57, 1.33, 0.43], "largest_move_of_a_slab_atom_but_H_ang": 0.3, "bader_charge_e": 0.11, "atoms'_Hirshfeld_moments_muB": [2.5, 1.2, -1.8], "moment_of_the_cell_muB": 2.0, "highest_filled_and_lowest_empty_level_on_the_mesh_from_the_vacuum_eV": [-3.83, -3.07], "binding_within_the_cluster_lifted_off_and_frozen_eV": 5.4, "binding_of_that_frozen_cluster_to_the_slab_eV": 0.97, "distance_to_its_periodic_image_ang": 10.1, "atoms_from_its_middle_ang": ["Ru -1.22 1.47 -0.21", "Ru -0.31 -0.37 0.55", "Ru 1.54 -1.11 -0.35"], "nearest_slab_atoms_ang": ["O 1.52 -2.15 -2.43", "O -2.22 1.02 -2.47", "H 0.86 2.66 -1.07", "H 1.99 1.42 -0.55", "H -2.16 4.08 -0.57", "H -2.84 -1.22 -0.50", "H -0.40 -3.38 -0.12", "H 4.44 -0.59 -1.06", "H -4.01 0.04 -0.08", "O 2.65 0.12 -3.16", "Si 0.21 -3.18 -2.50", "C 1.82 2.18 -1.33", "C 0.01 -4.04 -0.89", "Si -1.22 1.73 -3.55", "Si 2.49 -1.44 -3.56", "H 0.97 -4.42 -0.54"]}, "heaped": {"shape": "planar", "raised_atoms": 1, "distances_between_neighbours_ang": [2.34, 2.34, 2.42], "each_atom's_nearest_in_the_slab_ang": ["O 2.40, H 2.68", "O 2.45, H 2.51", "H 3.23"], "heights_over_the_clean_slab's_highest_atom_but_H_ang": [0.4, 0.32, 2.34], "largest_move_of_a_slab_atom_but_H_ang": 0.39, "bader_charge_e": 0.09, "atoms'_Hirshfeld_moments_muB": [2.6, 2.6, 2.6], "moment_of_the_cell_muB": 8.0, "highest_filled_and_lowest_empty_level_on_the_mesh_from_the_vacuum_eV": [-3.27, -2.43], "binding_within_the_cluster_lifted_off_and_frozen_eV": 6.57, "binding_of_that_frozen_cluster_to_the_slab_eV": 1.19, "distance_to_its_periodic_image_ang": 11.0, "atoms_from_its_middle_ang": ["Ru 0.95 -0.80 -0.62", "Ru -1.02 0.61 -0.70", "Ru 0.08 0.19 1.32"], "nearest_slab_atoms_ang": ["O 1.36 -1.90 -2.70", "O -2.29 1.18 -2.71", "H -3.06 -0.86 -0.63", "H -0.49 -3.04 -0.33", "H 1.90 1.82 -0.80", "H 0.73 2.99 -1.35", "C -3.96 -0.40 -1.06", "Si 0.06 -2.92 -2.75", "C -0.15 -3.73 -1.11", "H -4.28 0.39 -0.38", "O 0.11 1.35 -3.75", "O 2.50 0.38 -3.34", "Si -3.66 0.26 -2.75", "H 0.80 -4.17 -0.78"]}, "reacted": {"shape": "planar", "distances_between_neighbours_ang": [2.18, 2.41, 2.48], "each_atom's_nearest_in_the_slab_ang": ["H 1.66, C 2.07, O 2.24", "O 2.37, H 2.49", "H 1.91"], "heights_over_the_clean_slab's_highest_atom_but_H_ang": [0.38, -0.09, 2.02], "slab_bonds_parted": {"C–H": 1}, "largest_move_of_a_slab_atom_but_H_ang": 0.33, "bader_charge_e": 0.62, "atoms'_Hirshfeld_moments_muB": [0.3, 1.6, 2.0], "moment_of_the_cell_muB": 4.0, "highest_filled_and_lowest_empty_level_on_the_mesh_from_the_vacuum_eV": [-3.39, -2.54], "distance_to_its_periodic_image_ang": 11.1, "atoms_from_its_middle_ang": ["Ru 1.05 -0.94 -0.39", "Ru -0.81 0.53 -0.86", "Ru -0.24 0.41 1.25"], "nearest_slab_atoms_ang": ["H 1.04 -1.01 1.27", "C 0.20 -2.80 -0.70", "O 1.46 -1.45 -2.53", "O -2.18 1.61 -2.47", "H -3.09 -0.32 -0.34", "H 0.96 -3.56 -0.44", "H -0.71 -2.99 -0.13", "Si 0.12 -2.45 -2.47", "O -1.17 -1.58 -2.96", "H 1.80 2.16 -0.54", "O 0.19 1.88 -3.52", "C -3.96 0.18 -0.80", "Si -3.60 0.76 -2.50", "Si -1.29 2.51 -3.53", "H 0.81 3.50 -1.09"]}}, "lone_adatom": {"binding_against_the_free_atom_eV": {"r²SCAN+rVV10": 0.8, "PBEsol": 1.58, "rev-vdW-DF2": 0.91}, "in_r²SCAN+rVV10": {"each_atom's_nearest_in_the_slab_ang": ["H 1.74, H 1.81, C 2.35, C 2.42, O 2.43"], "heights_over_the_clean_slab's_highest_atom_but_H_ang": [-0.27], "largest_move_of_a_slab_atom_but_H_ang": 0.22, "bader_charge_e": 0.21, "atoms'_Hirshfeld_moments_muB": [1.8], "moment_of_the_cell_muB": 2.0, "highest_filled_and_lowest_empty_level_on_the_mesh_from_the_vacuum_eV": [-3.49, -1.88]}}, "free_atom's_unpaired_electrons": {"r²SCAN+rVV10": 4.0, "PBEsol": 4.0, "rev-vdW-DF2": 4.0, "HSE06+D3(BJ)": 4.0}, "bulk_metal_cohesive_energy_eV": {"r²SCAN+rVV10": 6.67, "PBEsol": 7.77, "rev-vdW-DF2": 7.16}, "clean_slab_in_r²SCAN+rVV10": {"band_edges_from_the_vacuum_on_a_2x2_mesh_through_Gamma_eV": [-7.33, -0.64]}, "other_runs": "Those of the lone adatom, the clean slab and the other references are in this pair's record of two atoms, and each smaller cluster's in its own.", "notes_on_the_results": {"doubts": ["With 1, 2 and 3 Ru a reacted structure lies lower in r²SCAN+rVV10, so the intact ones that the energies use are only metastable."]}, "run_times": ["relaxations with a learned potential, and not DFT, 4 runs (131 atoms): 1 to 12 s each on one shared H100.", "search for a cluster's structures on the learned potential PET-MAD-S v1.6.0 (131 atoms): 954 s on 8 vCPUs (AMD EPYC).", "search for a cluster's structures on the learned potential PET-OMat-S v1.0.0 (131 atoms): 782 s on 8 vCPUs (Intel Xeon).", "r²SCAN+rVV10 points of a first look at a cluster, in the DFT code, 8 runs (131 atoms): 389 to 1,498 s each on 8 vCPUs (AMD EPYC, AMD EPYC 9755, Intel Xeon).", "r²SCAN+rVV10 points of a first look at a cluster (first steps chosen on PET-OMat-S v1.0.0, corrected to them), in the DFT code, 6 runs (131 atoms): 339 to 1,041 s each on 8 vCPUs (AMD EPYC, AMD EPYC 9755, Intel Xeon).", "r²SCAN+rVV10 points of a first look at a cluster (first steps chosen on PET-MAD-S v1.6.0, corrected to them), in the DFT code, 6 runs (131 atoms): 305 to 913 s each on 8 vCPUs (AMD EPYC, AMD EPYC 9755, Intel Xeon).", "r²SCAN+rVV10 points that relax a cluster (first steps chosen on PET-MAD-S v1.6.0, corrected to them), in the DFT code, 4 runs (131 atoms): 480 to 4,824 s each on 8 vCPUs (AMD EPYC 9755, Intel Xeon).", "r²SCAN+rVV10 points that relax a cluster, in the DFT code, 5 runs (131 atoms): 336 to 1,586 s each on 8 vCPUs (AMD EPYC, Intel Xeon).", "r²SCAN+rVV10 points that relax a cluster, with the search for lower states, in the DFT code, 2 runs (131 atoms): 607 to 1,686 s each on 16 vCPUs (AMD EPYC, Intel Xeon).", "r²SCAN+rVV10 points that relax a cluster, with the search for lower states (first steps chosen on PET-MAD-S v1.6.0, corrected to them), in the DFT code (131 atoms): 619 s on 16 vCPUs (AMD EPYC).", "PBEsol points that relax a cluster, with the search for lower states, in the DFT code, 3 runs (131 atoms): 357 to 424 s each on 16 vCPUs (AMD EPYC, Intel Xeon).", "rev-vdW-DF2 points that relax a cluster, with the search for lower states, in the DFT code, 2 runs (131 atoms): 453 to 520 s each on 16 vCPUs (AMD EPYC, Intel Xeon 6975P-C).", "r²SCAN+rVV10 single points of a cluster lifted off its slab, with the search for lower states, in the DFT code, 2 runs (3 atoms): 436 to 715 s each on 8 vCPUs (AMD EPYC 9755, Intel Xeon)."]}